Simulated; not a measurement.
{"property": "segregation of a dopant, solute or vacancy to a planar fault", "host": "ZnTe", "host_structure": "zinc-blende", "fault": "coherent twin boundary on (1 1 1)", "guest": "Br on a site of Te, at a charge of +1", "series": ["Guests on sites of Te at the coherent twin boundary on (1 1 1) in zinc-blende ZnTe"], "definition": "A segregation energy is that of the cell with the guest at a site, less that with it at the reference, 8.4 Å from the fault's middle. A negative one means that the fault binds the guest. The twin is a rotated one, which keeps the crystal's polarity. The cell has a uniform background of opposite charge, and no free carriers. The record is for this charge alone, which needn't be the stable one. The fault is polar: in r²SCAN an electron's potential energy steps by −0.009 eV across it, as the height rises towards the cation face. So a positive guest lies 0.009 eV higher anywhere above the fault, until free carriers screen the step. Its energies are shifted to count from the crystal on the other side, with the repeated cell's own field taken out. Every method takes r²SCAN's step, so they agree more than they otherwise would.", "method": "r²SCAN, with plane waves and PAW, in a fixed periodic cell of 240 sites, in which the faults lie 18 Å apart and the guest 15.0 Å from its images. The learned potential PET-MAD, which knows no charge, relaxed 20 starts, with the guest or its neighbours pushed off each site. r²SCAN relaxed every atom, from each ideal site, shaken and without symmetry. The plane waves faded out smoothly about a cutoff of 360 eV, with Gaussian smearing of 0.01 eV, and energies are taken to zero width. The k-mesh was 2×2×1, shifted off Γ. The DFT code's search for lower electronic states ran on each final structure, and included magnetic ones. HSE06 and PBEsol repeated the main sites as single points on r²SCAN's structures, at 300 and 300 eV. The structures were scaled by 0.992 for PBEsol, which brings the pure host to that functional's own volume. There is no spin–orbit coupling, and no vibration or temperature. Neighbours are listed out to 3.23 Å, or to 1.22 times the nearest one's distance if that is more.", "known_errors": "No segregation energy has been checked against a measurement. Wider or longer cells moved ten guests' energies by 0.003 eV (3%) on average, and at most by 0.019. A search with about three times the starts, and harder shakes, changed one of 32 cases drawn at random by over 0.01 eV: an interstitial H, by 0.08. None of those guests had a lone pair.", "segregation_energy_on_the_site_nearest_the_fault's_middle_eV": {"r2SCAN": -0.011, "HSE06": -0.008, "PBEsol": -0.011}, "agreement": "A method is within 0.01 of zero, so the sign is unsure. They span 0.003, or 30% of their mean size.", "sites": [{"height_ang": 1.33, "segregation_energy_eV": {"r2SCAN": -0.011, "HSE06": -0.008, "PBEsol": -0.011}, "r2SCAN": {"without_the_guest": {"stacking": "hexagonal", "neighbours_ang": "3 Zn at 2.649, 1 Zn at 2.657", "bader_charge_e": -0.61}, "neighbours_ang": "3 Zn at 2.804, 1 Zn at 2.828", "move_off_the_site_ang": 0.01, "bader_charge_e": -0.61, "gap_on_a_mesh_that_misses_the_band_edges_eV": 2.08}}, {"height_ang": -2.22, "segregation_energy_eV": {"r2SCAN": 0.0, "HSE06": 0.002, "PBEsol": 0.002}, "r2SCAN": {"without_the_guest": {"stacking": "cubic", "neighbours_ang": "4 Zn at 2.648", "bader_charge_e": -0.61}, "neighbours_ang": "3 Zn at 2.805, 1 Zn at 2.815", "move_off_the_site_ang": 0.01, "bader_charge_e": -0.61, "gap_on_a_mesh_that_misses_the_band_edges_eV": 2.06}}, {"height_ang": 4.86, "segregation_energy_eV": {"r2SCAN": 0.013}, "r2SCAN": {"without_the_guest": {"stacking": "cubic", "neighbours_ang": "4 Zn at 2.647", "bader_charge_e": -0.61}, "neighbours_ang": "1 Zn at 2.797, 3 Zn at 2.808", "move_off_the_site_ang": 0.0, "bader_charge_e": -0.61, "gap_on_a_mesh_that_misses_the_band_edges_eV": 2.08}}, {"height_ang": -5.75, "segregation_energy_eV": {"r2SCAN": 0.0}, "r2SCAN": {"without_the_guest": {"stacking": "cubic", "neighbours_ang": "4 Zn at 2.648", "bader_charge_e": -0.61}, "neighbours_ang": "4 Zn at 2.806", "move_off_the_site_ang": 0.01, "bader_charge_e": -0.61, "gap_on_a_mesh_that_misses_the_band_edges_eV": 2.08}}, {"height_ang": 8.39, "role": "the reference", "stands_at_eV": 0.009, "r2SCAN": {"without_the_guest": {"stacking": "cubic", "neighbours_ang": "4 Zn at 2.648", "bader_charge_e": -0.61}, "neighbours_ang": "4 Zn at 2.806", "move_off_the_site_ang": 0.0, "bader_charge_e": -0.61, "gap_on_a_mesh_that_misses_the_band_edges_eV": 2.09}}], "clean_fault_r2SCAN": {"energy_mJ_per_m2": 10.8, "expansion_along_the_normal_ang": 0.017, "volume_for_each_site_ang3": 28.6}, "perfect_crystal_r2SCAN": {"space_group": "F-43m (216)", "unstrained_cell_to_which_the_indices_refer": {"a_ang": 6.114, "b_ang": 6.114, "c_ang": 6.114, "alpha": 90.0, "beta": 90.0, "gamma": 90.0}, "bulk_modulus_at_fixed_shape_and_sites_GPa": 50, "unstrained_gap_eV": 1.8}, "structures_r2SCAN": {"about": "The atoms are those nearest the guest, in Å from it, with z along the fault's normal.", "cell_ang": [[12.97, -7.488, 0.0], [0.0, 14.977, 0.0], [0.0, 0.0, 35.335]], "at_a_height_of_1.33_ang": ["Br 0.000 0.000 0.000", "Zn -2.289 1.321 0.931", "Zn 2.290 1.322 0.931", "Zn 0.000 -2.646 0.932", "Zn 0.000 0.000 -2.828", "Te -2.143 1.237 3.532", "Te 2.143 1.237 3.532", "Te 0.000 -2.475 3.532", "Te -4.318 -0.023 -0.019", "Te -2.139 3.751 -0.019", "Te 2.140 3.751 -0.019", "Te 4.319 -0.023 -0.019", "Te -2.179 -3.729 -0.019", "Te 2.179 -3.729 -0.019", "Te 2.176 1.255 -3.532", "Te 0.001 -2.512 -3.532", "Te -2.175 1.256 -3.532"], "at_the_reference": ["Br 0.000 0.000 0.000", "Zn 2.290 1.322 0.937", "Zn 0.000 -2.644 0.937", "Zn -2.290 1.322 0.936", "Zn 0.000 0.000 -2.809", "Te 2.143 1.237 3.537", "Te -2.143 1.237 3.537", "Te 0.000 -2.475 3.537", "Te 2.144 3.749 -0.016", "Te 4.319 -0.018 -0.016", "Te -2.175 -3.731 -0.016", "Te 2.175 -3.731 -0.016", "Te -4.319 -0.018 -0.016", "Te -2.144 3.749 -0.016", "Te -2.174 -1.255 -3.518", "Te 0.000 2.510 -3.518", "Te 2.174 -1.255 -3.518"]}, "run_times": ["r²SCAN relaxation of the perfect crystal, in the DFT code (2 atoms): 9 s on 8 vCPUs (AMD EPYC).", "r²SCAN relaxation of a fault, with single points of it and of the perfect crystal, in the DFT code, 2 runs (20 to 40 atoms): 104 to 826 s each on 16 vCPUs (Intel Xeon).", "a search of a guest's sites and forms on the learned potential PET-MAD (240 atoms): 84 s on 16 vCPUs (AMD EPYC).", "r²SCAN runs of the wide cell without a guest, in the DFT code, 2 runs (240 atoms): 64 to 395 s each on 16 vCPUs (AMD EPYC, Intel Xeon).", "r²SCAN relaxation and single point of a guest at one site, in the DFT code, 4 runs (240 atoms): 814 to 1,691 s each on 16 vCPUs (AMD EPYC, Intel Xeon).", "r²SCAN relaxation and single point of a guest at one site, in the DFT code (240 atoms): 630 s on 32 vCPUs (AMD EPYC).", "HSE06 single points on r²SCAN's structures, in the DFT code (240 atoms): 116 s on one H100.", "PBEsol search for the perfect crystal's volume, in the DFT code (2 atoms): 5 s on 8 vCPUs (AMD EPYC).", "PBEsol single points on r²SCAN's structures, in the DFT code, 3 runs (240 atoms): 312 to 554 s each on 16 vCPUs (AMD EPYC, Intel Xeon)."]}